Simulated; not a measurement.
{"formula": "Fr3Cm(PO4)2", "space_group": "P-3m1", "property": "effective masses", "method": {"name": "r²SCAN without spin–orbit coupling or phonons, as the bare bands' conductivity masses, averaged over each edge's carriers at 300 K", "program": "The DFT code and BoltzTraP2 26.3.1"}, "notes": ["A carrier's mass is the harmonic mean over directions.", "The distance to the next band is the least at one k-point, among the states within 0.1 eV of the edge.", "The masses are averaged over magnetic domains.", "The moments are held in their order, which a real crystal may have lost at 300 K. Another order, even of nearly the same energy, can halve or double a heavy mass.", "Values are capped at 50 mₑ. A heavier mass is only rough, and the interpolation's noise can make it far too light.", "In reality an actinide's 5f bands are much changed by spin–orbit coupling and by correlation, which are left out, so the figures for any edge that is made of them are only a rough guide.", "The remaining notes are on the crystal's structure and ground state.", "Nearly all the compounds of Cm and Fr from which the hull is built are copies of like elements' compounds, so a missing competing phase is likelier than usual.", "The gap in r²SCAN is typically 20 to 30% too narrow, by our tests.", "With spin–orbit coupling a gap in r²SCAN is usually too narrow, so it needn't be nearer the real one than the gap without.", "r²SCAN can choose the wrong magnetic order, or give one to a crystal that really has none."], "caution": "Some of these results are doubtful; see the notes after them.", "structure": {"cell": {"a": 5.93, "c": 8.75}, "sites": [["Fr", "1a", 0, 0, 0], ["Fr", "2d", "1/3", "2/3", 0.2304], ["Cm", "1b", 0, 0, 0.5], ["P", "2d", "1/3", "2/3", 0.7088], ["O", "2d", "1/3", "2/3", 0.8832], ["O", "6i", 0.1908, 0.8092, 0.6488]], "relaxed_in": "r²SCAN", "starting_structure": "a guess, made by putting other elements into another crystal's structure, with its cell estimated from like compounds, by learned potentials and a fit to DFT's volumes"}, "values": {"electron_mass_mₑ": "over 50", "electron_masses_by_direction_mₑ": {"in the ab plane": "over 50", "along c": "over 50"}, "electron_density_of_states_mass_mₑ": 25, "effective_density_of_conduction_states_at_300_K_per_cm3": 3.1e+21, "distance_to_the_next_conduction_band_of_its_spin_eV": 0.18, "hole_mass_mₑ": 11, "hole_masses_by_direction_mₑ": {"in the ab plane": 8.1, "along c": 35}, "hole_density_of_states_mass_mₑ": 11, "effective_density_of_valence_states_at_300_K_per_cm3": 8.9e+20, "distance_to_the_next_valence_band_of_its_spin_eV": 0.13}, "ground_state": {"method": "r²SCAN", "program": "dft", "energy_above_hull_meV_per_atom": 9, "magnetic_order": "antiferromagnetic", "kind_of_order_is_decided_in_this_method": false}, "notes_on_the_results": {"notes": ["Electrons: 2000 mₑ in the ab plane and 2200 along c, with a harmonic mean of 2100. Their density-of-states mass, with all bands and valleys, is 24.7 mₑ. At the edge's own wavevector, the next band of its spin lies 0.19 eV higher. Among the states within 0.1 eV of the edge, that vertical distance falls to about 0.18 eV.", "HSE06 puts a band edge in another valley, so the masses may differ from these.", "The magnetic cell is twice as large as the crystal's primitive cell. That folds the bands, so the next band can be the same one, brought from another wavevector.", "The remaining notes are on the crystal's structure and ground state.", "The crystal lies 9 meV per atom above another structure of this formula, one built by analogy with a form of Cs₃GdP₂O₈, in space group P2_1.", "The magnetic order is undecided, since the lowest states are too close to rank with confidence.", "The gap depends on the order: in r²SCAN and on the same k-points, another state, with a net moment of 7.0 μB per formula unit, has a gap that is 0.08 eV narrower.", "The ground state's band edges weren't searched for again with spin–orbit coupling, so its gap with that may be too wide."], "on_the_method": {"known_error": "We have no test on magnets or on bands as narrow as its electrons' and holes', whose masses depend strongly on the functional, and whose real carriers often hop as small polarons."}}, "run_times": {"this_property": ["r²SCAN single point with band energies, 6 runs (28 atoms, 144 k-points, spin-polarised): from 2.3 min (bands at 2 k-points) to 10 min (bands at 320 k-points) on 16 vCPUs (Intel Xeon), summing to 31 min.", "BoltzTraP2, band interpolation and Boltzmann transport (28 atoms, 26 bands, 152 irreducible k-points): 8 s on 4 vCPUs (Intel Xeon).", "Together these used 8.3 vCPU-hours."]}}